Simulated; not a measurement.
{"formula": "Mg4Al5", "space_group": "P6_3/mmc", "property": "plasma frequency and Fermi velocity", "method": {"name": "r²SCAN", "program": "The DFT code and BoltzTraP2 26.3.1", "known_error": "In our tests on 28 metals, its plasma frequencies missed the measured ones by 13% in the median and were mostly too high, most of all in the magnets Fe and FeSn, at 1.7 and 2.6 times the measured."}, "notes": ["BoltzTraP2 interpolated the bands from 16218 irreducible k-points. The sums over the Fermi surface are at 300 K, without spin–orbit coupling. The plasma frequency is Drude's, unscreened. All electrons are taken to have one mean free path λ, which isn't calculated. Correlations that make electrons heavier are left out."], "structure": {"cell": {"a": 5.247, "c": 15.713}, "sites": [["Mg", "4e", 0, 0, 0.1495], ["Mg", "4f", "1/3", "2/3", 0.0735], ["Al", "4f", "1/3", "2/3", 0.606], ["Al", "6h", 0.4978, 0.9956, 0.25]], "relaxed_in": "r²SCAN", "starting_structure": "a guess, made by putting other elements into another crystal's structure, and relaxing or resizing it with learned potentials"}, "values": {"plasma_frequency_eV": 5.53, "rms_fermi_velocity_1e5_m_per_s": 7.77, "resistivity_times_mean_free_path_1e-16_ohm_m2": 13.2, "lowest_plasma_frequency_eV": 4.51, "highest_plasma_frequency_eV": 5.98, "resistivity_times_mean_free_path_along_best_axis_1e-16_ohm_m2": 11.7, "resistivity_times_mean_free_path_along_worst_axis_1e-16_ohm_m2": 17.7}, "ground_state": {"method": "r²SCAN", "program": "dft", "energy_above_hull_meV_per_atom": 88, "magnetic_order": "none"}, "notes_on_the_results": {"notes": ["The plasma frequency is 5.98 eV in the ab plane and 4.51 along c, with a root mean square of 5.53. On their own k-mesh, these sums have 0.40 states per eV and atom at the Fermi level.", "The resistivity times λ is 11.7 × 10⁻¹⁶ Ω m² in the ab plane and 17.7 along c, with a harmonic mean of 13.2."]}, "run_times": {"this_property": ["r²SCAN single point with band energies, 28 runs (18 atoms, 192 k-points): from 7 s (bands at 24 k-points) to 2.4 min (bands at 1,622 k-points) on 16 vCPUs, summing to 21 min.", "BoltzTraP2, band interpolation and Boltzmann transport, 6 runs (18 atoms): from 5 s (7 bands, 24 irreducible k-points) to 56 s (8 bands, 2,106 irreducible k-points) on 4 vCPUs (AMD EPYC), summing to 1.7 min.", "BoltzTraP2, band interpolation and Boltzmann transport, 2 runs (18 atoms, 8 bands): 3.3 min (5,928 irreducible k-points) and 31 min (16,218 irreducible k-points) on 32 vCPUs (Intel Xeon).", "Together these used 24 vCPU-hours."]}}